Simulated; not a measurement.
{"material": "P-3m1 MgI₂(0001) on F-43m BN(110)", "family": "junctions of semiconductors and insulators", "design": {"substrate": "BN F-43m", "film": "MgI2", "fit": 1}, "method": "One abrupt interface between two stoichiometric slabs in vacuum, at 0 K, with the film strained to the substrate. Indices are on the axes of each space group's standard setting. Each crystal was relaxed beforehand in r²SCAN+rVV10 in VASP. The learned potential PET-MAD ranked its faces and endings, and with D3 chose the arrangement, and but for magnetic metals and some other magnets set the film's thinning and inner displacements and each slab's far face, which DFT holds as they are. r²SCAN+rVV10 in our DFT code (PAW, 480 eV, dipole correction) relaxed up to 6 Å on each side of the interface, and the same atoms of each slab alone, for up to three pairs of endings. The values are those of the pair with the highest work of separation less the cost of its two cuts, which is the potential's less what the bare slabs gain in DFT. Band edges are those of the unstrained bulk crystals in HSE06, plus any spin–orbit shift from r²SCAN in VASP, lined up by the atoms' potentials in each slab's middle, and followed to the interface along any field there.", "check_against_measurements": {"summary": "The valence offsets were compared with published measurements on 103 pairs, whatever face was measured, and the conduction offsets on 40, many of them derived from measured gaps. They were 0.91 and 0.93 eV off (root mean square). Half of the valence offsets were within 0.38 eV, but 19 missed by over 1 eV, and the worst by 3.9 eV. Sorted afterwards, those with a face that is said to be made neutral by a partly filled plane, or with a warning of a field, did no better than predicting no change, and those with a gap of over 6 eV were about 1.2 eV off. The work and the dipole are unchecked. About a fifth of the library was added after this comparison: most of its magnets, ordered alloys and semimetals, every crystal of over 24 atoms, and those with Pr, Nd or a noble gas.", "properties": {"valence offset": {"bar": "missed, with a mean error in a change of 0.92 eV, against a bar of 0.35 and 1.76 for predicting no change", "least_change_taken_as_resolved": "0.95 eV"}, "conduction offset": {"bar": "missed, with a mean error in a change of 0.70 eV, against a bar of 0.35 and 1.42 for predicting no change", "least_change_taken_as_resolved": "0.95 eV"}}}, "known_limit": "Our DFT code often warns that a k-mesh, which is shifted off Γ, lacks the crystal's symmetry. For 107 bulk crystals with that warning, the HSE06 gaps were within 0.1 eV of VASP's. Its effect on the slabs is untested.", "warnings": ["Nothing tests how far the two crystals would react in time, or whether this interface could be grown. Other faces, endings or oxygen contents can give very different values."], "substrate": {"formula": "BN", "space_group": "F-43m", "lattice_lengths_A": [3.611, 3.611, 3.611], "face": "(110)", "cells_in_the_ending": 1, "outer_planes_before_relaxing": "BN, BN at 1.3 Å, BN at 2.6 Å", "on_the_relaxed_bare_face": "each element's outermost atom lies at a depth of 0.0 Å for N and 0.2 Å for B", "hse06_gap_eV": 5.79, "r2scan_rvv10_gap_without_spin_orbit_coupling_eV": 4.96, "spin_orbit_coupling_included": false, "bare_ionisation_energy_eV": 7.95, "bare_electron_affinity_eV": 2.16}, "film": {"formula": "MgI2", "space_group": "P-3m1", "lattice_lengths_A": [4.155, 4.155, 6.869], "face": "(0001)", "cells_in_the_ending": 1, "outer_planes_before_relaxing": "I, Mg at 1.7 Å", "on_the_relaxed_bare_face": "each element's outermost atom lies at a depth of 0.0 Å for I and 1.7 Å for Mg", "note": "The lattice lengths are the unstrained crystal's, and the bare levels the strained film's.", "hse06_gap_eV": 4.14, "r2scan_rvv10_gap_without_spin_orbit_coupling_eV": 4.08, "spin_orbit_coupling_included": true, "bare_ionisation_energy_eV": 6.63, "bare_electron_affinity_eV": 2.49}, "fit": "5 cells of MgI₂(0001) on 8 of BN(110), with [1-100] along [001], in 73.7 Å² and 221 atoms; the film is strained by +0.3% and −1.7% in the plane and +0.6% along its normal", "values": {"valence_offset_eV": 1.09, "conduction_offset_eV": -0.56, "work_of_separation_J_per_m2": 0.29, "shortest_distance_across_A": 3.48, "interface_dipole_eV": -0.23, "alignment": "straddling (type I), with the lower conduction edge in MgI₂ and the higher valence edge in MgI₂"}, "standard_errors": {}, "definitions": {"valence_offset_eV": "The film's valence edge less the substrate's.", "conduction_offset_eV": "The film's conduction edge less the substrate's.", "work_of_separation_J_per_m2": "The energy to part the interface into two relaxed slabs, with the film still strained.", "shortest_distance_across_A": "The shortest distance between an atom of the substrate and one of the film.", "interface_dipole_eV": "How far joining raises the film's levels against the substrate's, from where a common vacuum level puts them."}, "search": ["the learned potential PET-MAD, with D3's dispersion, relaxed 32 placings, and has a work of separation of 0.27 J/m² for this one", "BN ends, before relaxing and in one cell of its face, in BN, BN at 1.3 Å, BN at 2.6 Å", "MgI₂ ends, before relaxing and in one cell of its face, in I, Mg at 1.7 Å"], "other_endings": [], "bonding": "shortest distance across 3.48 Å (I–B, the film's atom first); contacts within 1.17 times their covalent radii and 0.7 Å of both atoms' shortest: none", "structure": {"cell_A": [[0.0, 7.221, 0.0], [-10.212, -3.611, 0.0], [0.0, 0.0, 46.08]], "symbols": "B N B N B N B N B N B N B N B N B N B N B N B N B N B N B N B N B N B N B N B N B N B N B N B N B N B N B N B N B N B N B N B N B N B N B N B N B N B N B N B N B N B N B N B N B N B N B N B N B N B N B N B N B N B N B N B N B N B N B N B N B N B N B N B N B N B N B N B N B N B N B N B N B N B N B N B N B N B N B N B N B N B N B N B N B N B N B N B N I Mg I I Mg I I Mg I I Mg I I Mg I I Mg I I Mg I I Mg I I Mg I I Mg I I Mg I I Mg I I Mg I I Mg I I Mg I", "substrate_atoms": 176, "positions_from_the_learned_potential_A": [[-7.66, 3.42, 6.83], [-6.38, 2.76, 6.61], [-6.38, 1.8, 7.84], [-7.66, 0.92, 7.85], [-7.66, -0.0, 9.18], [-6.38, 2.71, 9.16], [-6.38, 1.81, 10.43], [-7.66, 0.9, 10.43], [-7.66, 3.61, 11.71], [-6.38, 2.71, 11.71], [-6.38, 1.81, 12.98], [-7.66, 0.9, 12.98], [-7.66, 0.0, 14.26], [-6.38, 2.71, 14.26], [-6.38, 1.81, 15.54], [-7.66, 0.9, 15.54], [-7.65, -0.0, 16.79], [-6.38, 2.71, 16.81], [-6.38, 1.8, 18.12], [-7.66, 0.93, 18.11], [-7.66, -0.19, 19.13], [-6.38, 2.77, 19.35], [-7.66, -0.19, 6.83], [-6.38, -0.85, 6.61], [-6.38, -1.81, 7.84], [-7.66, -2.69, 7.85], [-7.66, 3.61, 9.18], [-6.38, -0.9, 9.16], [-6.38, -1.81, 10.43], [-7.66, 4.51, 10.43], [-7.66, -0.0, 11.71], [-6.38, -0.9, 11.71], [-6.38, -1.81, 12.98], [-7.66, 4.51, 12.98], [-7.66, 3.61, 14.26], [-6.38, -0.9, 14.26], [-6.38, -1.81, 15.54], [-7.66, -2.71, 15.54], [-7.66, 3.6, 16.79], [-6.38, -0.91, 16.81], [-6.38, -1.81, 18.12], [-7.66, -2.69, 18.12], [-7.66, 3.43, 19.14], [-6.38, -0.85, 19.35], [-5.11, 3.42, 6.83], [-3.83, 2.76, 6.61], [-3.83, 1.8, 7.84], [-5.11, 0.92, 7.85], [-5.11, -0.0, 9.18], [-3.83, 2.71, 9.16], [-3.83, 1.81, 10.43], [-5.11, 0.9, 10.43], [-5.11, 3.61, 11.71], [-3.83, 2.71, 11.71], [-3.83, 1.81, 12.98], [-5.11, 0.9, 12.98], [-5.11, -0.0, 14.26], [-3.83, 2.71, 14.26], [-3.83, 1.81, 15.54], [-5.11, 0.9, 15.54], [-5.1, -0.0, 16.79], [-3.83, 2.71, 16.8], [-3.83, 1.81, 18.12], [-5.11, 0.93, 18.11], [-5.11, -0.19, 19.13], [-3.83, 2.77, 19.36], [-5.11, -0.19, 6.83], [-3.83, -0.85, 6.61], [-3.83, 5.41, 7.84], [-5.11, 4.53, 7.85], [-5.11, 3.61, 9.18], [-3.83, -0.9, 9.16], [-3.83, 5.42, 10.43], [-5.11, 4.51, 10.43], [-5.11, -0.0, 11.71], [-3.83, -0.9, 11.71], [-3.83, 5.42, 12.98], [-5.11, 4.51, 12.98], [-5.11, 3.61, 14.26], [-3.83, -0.9, 14.26], [-3.83, 5.42, 15.54], [-5.11, 4.51, 15.54], [-5.1, 3.61, 16.79], [-3.83, -0.9, 16.81], [-3.83, 5.42, 18.13], [-5.1, 4.54, 18.12], [-5.11, 3.43, 19.14], [-3.83, -0.84, 19.35], [-2.55, 3.42, 6.83], [-1.28, 2.76, 6.61], [-1.28, 1.8, 7.84], [-2.55, 0.92, 7.85], [-2.55, -0.0, 9.18], [-1.28, 2.71, 9.16], [-1.28, 1.81, 10.43], [-2.55, 0.9, 10.43], [-2.55, 3.61, 11.71], [-1.28, 2.71, 11.71], [-1.28, 1.81, 12.98], [-2.55, 0.9, 12.98], [-2.55, -0.0, 14.26], [-1.28, 2.71, 14.26], [-1.28, 1.81, 15.54], [-2.55, 0.9, 15.54], [-2.56, -0.0, 16.78], [-1.28, 2.71, 16.81], [-1.27, 1.8, 18.12], [-2.55, 0.93, 18.11], [-2.55, -0.18, 19.13], [-1.27, 2.76, 19.35], [-2.55, -0.19, 6.83], [-1.28, 6.38, 6.61], [-1.28, 5.41, 7.84], [-2.55, 4.53, 7.85], [-2.55, 3.61, 9.18], [-1.28, 6.32, 9.16], [-1.28, 5.42, 10.43], [-2.55, 4.51, 10.43], [-2.55, -0.0, 11.71], [-1.28, 6.32, 11.71], [-1.28, 5.42, 12.98], [-2.55, 4.51, 12.98], [-2.55, 3.61, 14.26], [-1.28, 6.32, 14.26], [-1.28, 5.42, 15.54], [-2.55, 4.51, 15.54], [-2.55, 3.61, 16.78], [-1.28, 6.32, 16.81], [-1.27, 5.41, 18.12], [-2.55, 4.54, 18.11], [-2.55, 3.42, 19.13], [-1.28, 6.38, 19.35], [-0.0, 3.42, 6.83], [-8.94, -0.85, 6.61], [-8.94, -1.81, 7.84], [-0.0, 0.92, 7.85], [-10.21, 3.61, 9.18], [-8.94, -0.9, 9.16], [-8.94, -1.81, 10.43], [-10.21, -2.71, 10.43], [0.0, 3.61, 11.71], [-8.94, -0.9, 11.71], [-8.94, -1.81, 12.98], [-10.21, -2.71, 12.98], [-10.21, -3.61, 14.26], [-8.94, -0.9, 14.26], [-8.94, -1.81, 15.54], [0.0, 0.9, 15.54], [-10.21, 3.61, 16.78], [-8.93, -0.91, 16.81], [-8.93, -1.81, 18.12], [-10.21, -2.69, 18.11], [-0.0, 7.03, 19.13], [-8.93, -0.84, 19.35], [-0.0, 7.03, 6.83], [-8.94, 2.76, 6.61], [-8.94, 1.8, 7.84], [-0.0, 4.53, 7.85], [-10.21, -0.0, 9.18], [-8.94, 2.71, 9.16], [-8.94, 1.81, 10.43], [-10.21, 0.9, 10.43], [0.0, 7.22, 11.71], [-8.94, 2.71, 11.71], [-8.94, 1.81, 12.98], [-10.21, 0.9, 12.98], [-10.21, -0.0, 14.26], [-8.94, 2.71, 14.26], [-8.94, 1.81, 15.54], [0.0, 4.51, 15.54], [-0.0, 3.61, 16.79], [-8.93, 2.7, 16.81], [-8.93, 1.8, 18.12], [-10.21, 0.92, 18.12], [-10.21, -0.18, 19.14], [-8.94, 2.76, 19.36], [-6.39, -1.5, 39.47], [-4.35, -0.3, 37.8], [-4.34, 4.52, 36.13], [-6.38, -1.49, 32.61], [-4.34, -0.29, 30.94], [-4.34, 4.53, 29.26], [-6.38, -1.47, 25.75], [-4.35, -0.25, 24.06], [-4.36, 4.56, 22.41], [-0.26, 2.11, 39.47], [-8.43, -0.3, 37.8], [-8.43, -2.7, 36.13], [-0.26, 2.12, 32.61], [-8.43, -0.29, 30.94], [-8.43, -2.69, 29.26], [-0.26, 2.14, 25.71], [-8.42, -0.25, 24.06], [-8.42, -2.65, 22.4], [-8.43, 2.11, 39.47], [-6.39, 3.31, 37.8], [-6.39, 0.91, 36.13], [-8.43, 2.12, 32.61], [-6.38, 3.32, 30.94], [-6.38, 0.92, 29.26], [-8.44, 2.15, 25.74], [-6.39, 3.35, 24.07], [-6.38, 0.96, 22.4], [-4.34, 2.11, 39.47], [-2.3, 3.31, 37.8], [-2.3, 0.91, 36.13], [-4.34, 2.12, 32.61], [-2.3, 3.32, 30.94], [-2.3, 0.92, 29.26], [-4.34, 2.14, 25.74], [-2.3, 3.35, 24.04], [-2.31, 0.95, 22.38], [-2.3, 5.72, 39.47], [-0.26, 6.93, 37.8], [-0.26, 4.52, 36.13], [-2.3, 5.73, 32.61], [-0.26, 6.93, 30.94], [-0.26, 4.53, 29.26], [-2.3, 5.75, 25.71], [-0.26, 6.96, 24.04], [-0.25, 4.55, 22.38]], "relaxed_positions_A": [[-7.66, 3.42, 6.83], [-6.38, 2.76, 6.61], [-6.38, 1.8, 7.84], [-7.66, 0.92, 7.85], [-7.66, -0.0, 9.18], [-6.38, 2.71, 9.16], [-6.38, 1.81, 10.43], [-7.66, 0.9, 10.43], [-7.66, 3.61, 11.71], [-6.38, 2.71, 11.71], [-6.38, 1.81, 12.98], [-7.66, 0.9, 12.98], [-7.66, 0.0, 14.26], [-6.38, 2.71, 14.26], [-6.38, 1.81, 15.54], [-7.66, 0.9, 15.54], [-7.66, -0.01, 16.8], [-6.38, 2.7, 16.81], [-6.38, 1.8, 18.14], [-7.66, 0.92, 18.11], [-7.66, -0.18, 19.15], [-6.38, 2.77, 19.36], [-7.66, -0.19, 6.83], [-6.38, -0.85, 6.61], [-6.38, -1.81, 7.84], [-7.66, -2.69, 7.85], [-7.66, 3.61, 9.18], [-6.38, -0.9, 9.16], [-6.38, -1.81, 10.43], [-7.66, 4.51, 10.43], [-7.66, 0.0, 11.71], [-6.38, -0.9, 11.71], [-6.38, -1.81, 12.98], [-7.66, 4.51, 12.98], [-7.66, 3.61, 14.26], [-6.38, -0.9, 14.26], [-6.38, -1.81, 15.54], [-7.66, -2.71, 15.54], [-7.66, 3.6, 16.8], [-6.38, -0.91, 16.8], [-6.38, -1.81, 18.14], [-7.66, -2.69, 18.12], [-7.66, 3.43, 19.15], [-6.38, -0.85, 19.35], [-5.11, 3.42, 6.83], [-3.83, 2.76, 6.61], [-3.83, 1.8, 7.84], [-5.11, 0.92, 7.85], [-5.11, -0.0, 9.18], [-3.83, 2.71, 9.16], [-3.83, 1.81, 10.43], [-5.11, 0.9, 10.43], [-5.11, 3.61, 11.71], [-3.83, 2.71, 11.71], [-3.83, 1.81, 12.98], [-5.11, 0.9, 12.98], [-5.11, 0.0, 14.26], [-3.83, 2.71, 14.26], [-3.83, 1.81, 15.54], [-5.11, 0.9, 15.54], [-5.1, -0.01, 16.8], [-3.83, 2.7, 16.8], [-3.83, 1.8, 18.14], [-5.11, 0.92, 18.12], [-5.11, -0.18, 19.15], [-3.83, 2.76, 19.35], [-5.11, -0.19, 6.83], [-3.83, -0.85, 6.61], [-3.83, 5.41, 7.84], [-5.11, 4.53, 7.85], [-5.11, 3.61, 9.18], [-3.83, -0.9, 9.16], [-3.83, 5.42, 10.43], [-5.11, 4.51, 10.43], [-5.11, 0.0, 11.71], [-3.83, -0.9, 11.71], [-3.83, 5.42, 12.98], [-5.11, 4.51, 12.98], [-5.11, 3.61, 14.26], [-3.83, -0.9, 14.26], [-3.83, 5.42, 15.54], [-5.11, 4.51, 15.54], [-5.11, 3.6, 16.8], [-3.83, -0.91, 16.81], [-3.83, 5.41, 18.14], [-5.11, 4.53, 18.12], [-5.11, 3.43, 19.15], [-3.83, -0.84, 19.36], [-2.55, 3.42, 6.83], [-1.28, 2.76, 6.61], [-1.28, 1.8, 7.84], [-2.55, 0.92, 7.85], [-2.55, -0.0, 9.18], [-1.28, 2.71, 9.16], [-1.28, 1.81, 10.43], [-2.55, 0.9, 10.43], [-2.55, 3.61, 11.71], [-1.28, 2.71, 11.71], [-1.28, 1.81, 12.98], [-2.55, 0.9, 12.98], [-2.55, 0.0, 14.26], [-1.28, 2.71, 14.26], [-1.28, 1.81, 15.54], [-2.55, 0.9, 15.54], [-2.55, -0.01, 16.8], [-1.28, 2.71, 16.81], [-1.28, 1.8, 18.14], [-2.55, 0.92, 18.11], [-2.55, -0.18, 19.15], [-1.28, 2.76, 19.35], [-2.55, -0.19, 6.83], [-1.28, 6.38, 6.61], [-1.28, 5.41, 7.84], [-2.55, 4.53, 7.85], [-2.55, 3.61, 9.18], [-1.28, 6.32, 9.16], [-1.28, 5.42, 10.43], [-2.55, 4.51, 10.43], [-2.55, 0.0, 11.71], [-1.28, 6.32, 11.71], [-1.28, 5.42, 12.98], [-2.55, 4.51, 12.98], [-2.55, 3.61, 14.26], [-1.28, 6.32, 14.26], [-1.28, 5.42, 15.54], [-2.55, 4.51, 15.54], [-2.56, 3.6, 16.8], [-1.28, 6.32, 16.8], [-1.28, 5.41, 18.14], [-2.55, 4.53, 18.12], [-2.55, 3.43, 19.15], [-1.28, 6.38, 19.35], [-0.0, 3.42, 6.83], [-8.94, -0.85, 6.61], [-8.94, -1.81, 7.84], [-0.0, 0.92, 7.85], [-10.21, 3.61, 9.18], [-8.94, -0.9, 9.16], [-8.94, -1.81, 10.43], [-10.21, -2.71, 10.43], [0.0, 3.61, 11.71], [-8.94, -0.9, 11.71], [-8.94, -1.81, 12.98], [-10.21, -2.71, 12.98], [-10.21, -3.61, 14.26], [-8.94, -0.9, 14.26], [-8.94, -1.81, 15.54], [0.0, 0.9, 15.54], [-10.21, 3.6, 16.8], [-8.93, -0.91, 16.8], [-8.94, -1.81, 18.14], [-10.21, -2.69, 18.12], [-0.0, 7.04, 19.15], [-8.94, -0.84, 19.35], [-0.0, 7.03, 6.83], [-8.94, 2.76, 6.61], [-8.94, 1.8, 7.84], [-0.0, 4.53, 7.85], [-10.21, -0.0, 9.18], [-8.94, 2.71, 9.16], [-8.94, 1.81, 10.43], [-10.21, 0.9, 10.43], [0.0, 7.22, 11.71], [-8.94, 2.71, 11.71], [-8.94, 1.81, 12.98], [-10.21, 0.9, 12.98], [-10.21, 0.0, 14.26], [-8.94, 2.71, 14.26], [-8.94, 1.81, 15.54], [0.0, 4.51, 15.54], [-0.0, 3.6, 16.8], [-8.94, 2.7, 16.8], [-8.94, 1.8, 18.14], [-10.21, 0.92, 18.12], [-10.22, -0.18, 19.15], [-8.94, 2.76, 19.36], [-6.39, -1.51, 39.54], [-4.35, -0.31, 37.88], [-4.35, 4.51, 36.21], [-6.39, -1.5, 32.69], [-4.35, -0.3, 31.01], [-4.35, 4.52, 29.34], [-6.39, -1.47, 25.82], [-4.35, -0.26, 24.14], [-4.37, 4.56, 22.46], [-0.27, 2.1, 39.54], [-8.44, -0.31, 37.88], [-8.44, -2.71, 36.21], [-0.27, 2.11, 32.69], [-8.44, -0.3, 31.01], [-8.44, -2.7, 29.34], [-0.27, 2.13, 25.79], [-8.43, -0.26, 24.14], [-8.42, -2.66, 22.47], [-8.44, 2.1, 39.54], [-6.4, 3.3, 37.88], [-6.4, 0.9, 36.21], [-8.44, 2.11, 32.69], [-6.39, 3.31, 31.01], [-6.39, 0.91, 29.34], [-8.45, 2.14, 25.81], [-6.39, 3.34, 24.15], [-6.39, 0.95, 22.47], [-4.35, 2.1, 39.54], [-2.31, 3.3, 37.88], [-2.31, 0.9, 36.21], [-4.35, 2.11, 32.69], [-2.31, 3.31, 31.01], [-2.31, 0.91, 29.34], [-4.34, 2.14, 25.81], [-2.31, 3.34, 24.11], [-2.32, 0.94, 22.44], [-2.31, 5.71, 39.54], [-0.27, 6.91, 37.88], [-0.27, 4.51, 36.21], [-2.31, 5.72, 32.69], [-0.27, 6.92, 31.01], [-0.27, 4.52, 29.34], [-2.31, 5.74, 25.79], [-0.26, 6.95, 24.11], [-0.25, 4.55, 22.44]], "largest_force_eV_per_A": 0.136}, "run_times": ["structure search with the learned potential PET-MAD and D3 (221 atoms): 627 s on 16 vCPUs (AMD EPYC).", "r²SCAN+rVV10 potentials and edges of a bulk crystal in our DFT code, 2 runs (2 to 3 atoms): 5 s each on 16 vCPUs (AMD EPYC).", "HSE06 band edges of a bulk crystal in our DFT code, 2 runs (2 to 3 atoms): 6 s each on 16 vCPUs (AMD EPYC).", "r²SCAN+rVV10 relaxation of a slab in our DFT code, 3 runs (45 to 221 atoms): 44 to 810 s each on 16 vCPUs (AMD EPYC, Intel Xeon).", "r²SCAN+rVV10 single point of a slab in our DFT code, 3 runs (45 to 221 atoms): 34 to 444 s each on 16 vCPUs (AMD EPYC, Intel Xeon)."]}